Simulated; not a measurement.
{"formula": "KTc2O2F9", "space_group": "P2/c", "property": "effective masses", "method": {"name": "r²SCAN+rVV10 without spin–orbit coupling or phonons, as the bare bands' conductivity masses, averaged over each edge's carriers at 300 K", "program": "The DFT code and BoltzTraP2 26.3.1"}, "notes": ["The layers lie in the ab plane.", "A carrier's mass is the harmonic mean over directions.", "The distance to the next band is the least at one k-point, among the states within 0.1 eV of the edge.", "A density-of-states mass is that of one band with both spins which would hold as many carriers.", "The moments are held in their order, which a real crystal may have lost at 300 K. Another order, even of nearly the same energy, can halve or double a heavy mass.", "Values are capped at 50 mₑ. A heavier mass is only rough, and the interpolation's noise can make it far too light.", "Coordinates of k are in the reciprocal axes of the conventional cell.", "The remaining notes are on the crystal's structure and ground state.", "Without a U, the gap in r²SCAN+rVV10 of a compound with moments on an open d shell can be several times too narrow.", "r²SCAN+rVV10 can choose the wrong magnetic order, or give one to a crystal that really has none."], "caution": "Some of these results are doubtful; see the notes after them.", "structure": {"cell": {"a": 5.414, "b": 4.926, "c": 14.651, "beta": 105.6}, "sites": [["K", "2e", 0, 0.1547, 0.25], ["Tc", "4g", 0.358, 0.2588, 0.6089], ["O", "4g", 0.2471, 0.3875, 0.5033], ["F", "2f", 0.5, 0.9017, 0.25], ["F", "4g", 0.1076, 0.3802, 0.666], ["F", "4g", 0.1875, 0.0751, 0.0942], ["F", "4g", 0.3517, 0.0758, 0.9041], ["F", "4g", 0.4275, 0.4582, 0.3344]], "relaxed_in": "r²SCAN+rVV10", "starting_structure": "a guess, made by putting other elements into another crystal's structure, and relaxing or resizing it with learned potentials"}, "values": {"electron_mass_mₑ": 13, "electron_masses_by_direction_mₑ": {"at 25° from [101]": 8.1, "at 26° from [10−1]": 14, "along b": 22}, "electron_mass_within_layers_mₑ": 16, "electron_density_of_states_mass_mₑ": 7.7, "effective_density_of_conduction_states_at_300_K_per_cm3": 5.4e+20, "conduction_bottom_at": "near k = (0.23, 0.5, −0.23)", "distance_to_the_next_conduction_band_of_its_spin_eV": 0.0, "distance_to_the_conduction_bottom_of_the_other_spin_eV": 0.25, "hole_mass_mₑ": 15, "hole_masses_by_direction_mₑ": {"at 2° from a": 5.2, "at 2° from the normal to the ab plane": "over 50", "along b": "over 50"}, "hole_mass_within_layers_mₑ": 10, "hole_density_of_states_mass_mₑ": 12, "effective_density_of_valence_states_at_300_K_per_cm3": 1e+21, "valence_top_at": "zone-boundary point k = (0.5, 0, 0)", "distance_to_the_next_valence_band_of_its_spin_eV": 0.0, "distance_to_the_valence_top_of_the_other_spin_eV": 2.37}, "ground_state": {"method": "r²SCAN+rVV10", "program": "dft", "energy_above_hull_meV_per_atom": 0, "magnetic_order": "ferromagnetic", "kind_of_order_is_decided_in_this_method": false}, "notes_on_the_results": {"notes": ["Holes, whose edge lies at the zone-boundary point k = (0.5, 0, 0): 5.24 mₑ at 2° from a, 110 at 2° from the normal to the ab plane and 190 along b, with a harmonic mean of 14.6. Within the layers the mass runs from 5.24 mₑ along a to 190 along b, with a harmonic mean of 10.2, or 9.49 with the heavier counted as 50. Their density-of-states mass, that of one band with both spins which would hold as many carriers as all their valleys do, is 11.9 mₑ. At the edge's own wavevector, the next band of its spin lies 0.03 eV lower. Among the states within 0.1 eV of the edge, that vertical distance falls to zero. The other spin's edge lies about 2.37 eV lower.", "The gap of these bands, 1.42 eV, is well under HSE06's, 3.07, so their edges may be other states than the real ones, or have other shapes.", "The remaining notes are on the crystal's structure and ground state.", "The magnetic order is undecided, since the lowest states are too close to rank with confidence.", "The gap depends on the order: in r²SCAN+rVV10 and on the same k-points, another state, with opposed spins and no net moment, has a gap that is 0.14 eV wider."], "on_the_method": {"known_error": "We have no test on magnets or on bands as narrow as its electrons' and holes', whose masses depend strongly on the functional, and whose real carriers often hop as small polarons."}}, "run_times": {"this_property": ["r²SCAN+rVV10 single point with band energies, 6 runs (28 atoms, 120 k-points, spin-polarised): from 43 s (bands at 85 k-points) to 4.4 min (bands at 277 k-points) on 16 vCPUs, summing to 12 min.", "BoltzTraP2, band interpolation and Boltzmann transport (28 atoms, 18 bands, 368 irreducible k-points): 7 s on 4 vCPUs (Intel Xeon).", "Together these used 3.3 vCPU-hours."]}}